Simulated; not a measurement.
{"property": "how strain changes a point defect's energies", "host": "germanium", "formula": "Ge", "defect": "an interstitial Fe", "symbol": "Fe_i", "method": "Plane-wave PAW DFT, in a supercell of 256 sites with one k-point away from Γ, Gaussian smearing of 0.01 eV and no symmetry, at 0 K and without vibrations, dispersion or spin–orbit coupling. Each charge starts from its own lowest site, structure and spin, which a search of many sites, rebonded shapes and random moves had found in r²SCAN and HSE06, without strain. HSE06 relaxed the atoms to 0.005 eV/Å without strain, and to 0.01 at each strain of the series. DD-r²SCAN and r²SCAN each moved the atoms again, without strain. Each method has its own lattice and elastic constants, and its cutoff's middle is 390 eV in HSE06, 570 eV in DD-r²SCAN and 570 eV in r²SCAN. DD-r²SCAN is a dielectric-dependent global hybrid on r²SCAN, whose 5.8% of exact exchange is the inverse of r²SCAN's optical permittivity. Each relaxed cell was searched for lower electronic states, with an open shell's net spin held. A strained one starts from the unstrained structure and magnetic order, so another form may come lower under strain. Dipoles come from the stress less the perfect supercell's, averaged over the defect's own symmetry. Charged formation energies have Kumagai and Oba's correction, with r²SCAN's static permittivity and its slope in the strain. Their dipoles take the band edge's own slope, in place of the program's estimated offset.", "known_error": "Against measurements, and as a share of their mean size, HSE06 missed the volumes of 12 dopants in Si, Ge, GaAs and diamond by 20% on average, the pressure shifts of 16 levels in Si, Ge, GaAs and InP by 19%, and the traceless dipoles of 6 defects in Si and diamond by 26%, with every clear sign right. Most of those levels' shifts are largely the band's own. No other host was checked, and so no oxide or nitride.", "definitions": "Strain and stress are positive in tension. The conventional cell's a lies along x and its b in the plane of x and y, and tensors are listed as xx, yy, zz, yz, xz and xy. The elastic dipole is minus the formation energy's slope in the strain, with the atoms' chemical potentials fixed. The relaxation volume is that energy's slope in the pressure, where 1 Å³ is 6.24 meV/GPa. It's the crystal's change of volume at a fixed number of sites. An atom's listed neighbours are only its nearest, and may leave out bonds that are over about a tenth longer. A charged defect's values depend on where its electrons go, and have the Fermi level tied to the valence band's top unless they name the conduction band. Where a strain splits either edge, dipoles and slopes take its mean, while the series takes the highest valence state and the lowest conduction one. Germanium's gap and conduction edge are taken at L, as in the real crystal, though a method can put Γ lower. Under biaxial strain the crystal is a film on the named plane with a free face, and under uniaxial stress a bar along the named direction with free sides, both by linear elasticity. Slopes are for the printed orientation under each equivalent plane or direction. The series takes at each sign the one that lowers the energy most, as if the defect could turn.", "notes": ["In this host relaxation volumes, and the slopes that follow from them, depend on the supercell's size. In r²SCAN a larger supercell changed 9 of 13 tested states' relaxation volumes in this host by 12 to 36%."], "host_crystal": {"space_group": "Fd-3m", "a_b_c_Å": {"HSE06": [5.686, 5.686, 5.686], "DD-r²SCAN": [5.667, 5.667, 5.667], "r²SCAN": [5.676, 5.676, 5.676]}, "volume_per_atom_Å3": {"HSE06": 22.98, "DD-r²SCAN": 22.75, "r²SCAN": 22.86}, "bulk_modulus_GPa": {"HSE06": 72, "DD-r²SCAN": 74, "r²SCAN": 72}, "elastic_constants_in_HSE06_GPa": {"C11": 128, "C12": 44, "C44": 68}, "band_gap_eV": {"HSE06": 0.74, "DD-r²SCAN": 0.67, "r²SCAN": 0.43}, "gap_under_pressure_meV_per_GPa": {"HSE06": 50.6, "DD-r²SCAN": 48.4, "r²SCAN": 46.5}, "dipole_to_add_per_unit_charge_for_the_conduction_band_in_HSE06_eV": [3.7, 3.7, 3.7, 0.0, 0.0, 0.0]}, "states": [{"charge": 1, "net_spin_μB": 3, "structure_in_HSE06": {"point_group_within_0.04_Å": "3m", "in_words": "One Fe lies between the sites, with 4 Ge at 2.54 to 2.58 Å and 6 Ge at 2.82 to 2.92 Å. The largest moments, in μB, are 2.78 on Fe.", "nearest_atoms_Å": ["Fe 0.00 0.00 0.00", "Ge -1.49 1.49 1.41", "Ge -1.49 -1.41 -1.49", "Ge 1.41 1.49 -1.49", "Ge 1.49 -1.49 1.49", "Ge -0.01 -2.83 -0.01", "Ge 2.83 0.01 -0.01", "Ge -0.01 0.01 2.82", "Ge -2.92 0.03 -0.03", "Ge -0.03 2.92 -0.03", "Ge -0.03 0.03 -2.92"]}, "Bader_charges_and_volumes_in_HSE06": "Fe +0.47 e and 13.7 Å³", "elastic_dipole_eV": {"HSE06": [4.3, 4.3, 4.3, -0.4, 0.4, -0.4], "DD-r²SCAN": [4.3, 4.3, 4.3, -0.4, 0.4, -0.4], "r²SCAN": [4.1, 4.1, 4.1, -0.4, 0.4, -0.4]}, "relaxation_volume_Å3": {"HSE06": 9.5, "DD-r²SCAN": 9.2, "r²SCAN": 9.1}, "relaxation_volume_with_the_Fermi_level_at_the_conduction_band_Å3": {"HSE06": 17.6, "DD-r²SCAN": 17.0, "r²SCAN": 16.5}, "slopes_of_the_formation_energy": {"meV_per_%_of_biaxial_strain": {"(0 0 1), (0 1 0), (1 0 0)": {"HSE06": -56, "DD-r²SCAN": -55, "r²SCAN": -53}}, "meV_per_%_of_strain_under_uniaxial_stress": {"[1 1 0], [1 0 -1], [0 1 1]": {"HSE06": -24, "DD-r²SCAN": -23, "r²SCAN": -22}, "[1 -1 0], [1 0 1], [0 1 -1]": {"HSE06": -31, "DD-r²SCAN": -31, "r²SCAN": -30}}}}], "agreement_of_the_methods": "Each of the defect's volumes and slopes has 3 methods. Of the 5 that aren't close to zero, they agree on every sign, and their range is a median 5% of the largest size.", "series_in_HSE06": {"hydrostatic_pressure": {"volume_change_%": [-1.5, 0.0, 1.5], "pressure_GPa": [1.13, 0.0, -1.04], "band_gap_eV": [0.796, 0.74, 0.686], "charge_+1": {"change_in_formation_energy_meV": [65, 0, -62], "the_same_at_the_conduction_band_meV": [121, 0, -116], "mean_distance_from_Fe_to_its_7_nearest_Ge_Å": [2.654, 2.666, 2.677]}}, "biaxial_strain_on_(0 0 1)_unless_another_is_named": {"strain_%": [-2.0, -1.0, 0.0, 1.0, 2.0], "stress_GPa": [-3.05, -1.47, 0.0, 1.36, 2.62], "volume_change_per_unit_strain": 1.3, "band_gap_eV": [0.715, 0.735, 0.74, 0.598, 0.45], "rise_of_the_valence_top_beyond_its_mean_slope_meV": [101, 48, 0, 91, 179], "what_spin–orbit_coupling_would_add_to_that_rise_meV": [1, 0, 0, -35, -54], "charge_+1": {"change_in_formation_energy_meV": [212, 104, 0, 35, 64], "the_same_at_the_conduction_band_meV": [186, 98, 0, -107, -226], "mean_distance_from_Fe_to_its_7_nearest_Ge_Å": [2.646, 2.655, 2.666, 2.675, 2.686]}}, "uniaxial_stress_along_[1 1 0]_unless_another_is_named": {"strain_%": [-1.0, 0.0, 1.0], "stress_GPa": [-1.42, 0.0, 1.35], "volume_change_per_unit_strain": 0.64, "band_gap_eV": [0.639, 0.74, 0.616], "rise_of_the_valence_top_beyond_its_mean_slope_meV": [68, 0, 44], "what_spin–orbit_coupling_would_add_to_that_rise_meV": [-27, 0, -12], "charge_+1": {"direction": ["[1 1 0]", null, "[1 -1 0]"], "change_in_formation_energy_meV": [91, 0, 12], "the_same_at_the_conduction_band_meV": [-10, 0, -112], "mean_distance_from_Fe_to_its_7_nearest_Ge_Å": [2.659, 2.666, 2.668]}}}, "run_times": ["HSE06 relaxation and search for lower states of the perfect supercell, in the DFT code (256 atoms): 84 s on one H200.", "HSE06 relaxation and search for lower states, in the DFT code (257 atoms): 167 s on one H200.", "HSE06 relaxations and searches for lower states under strain of the perfect supercell, in the DFT code, 4 runs (256 atoms): 146 to 266 s each on one H200.", "HSE06 relaxations and searches for lower states under strain, in the DFT code (257 atoms): 1,232 s on one H200.", "DD-r²SCAN relaxation and search for lower states of the perfect supercell, in the DFT code (256 atoms): 132 s on one H200.", "DD-r²SCAN relaxation and search for lower states, in the DFT code (257 atoms): 217 s on one H200.", "r²SCAN relaxation and search for lower states of the perfect supercell, in the DFT code (256 atoms): 295 s on 32 vCPUs (AMD EPYC).", "r²SCAN relaxation and search for lower states, in the DFT code (257 atoms): 1,375 s on 32 vCPUs (AMD EPYC)."]}